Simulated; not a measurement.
{"material": "P6₃/mmc Ti₃SiC₂(0001) on P-4m2 Ga₂AsP(100) [zincblende (110)]", "family": "metals on semiconductors and insulators", "design": {"substrate": "Ga2AsP", "film": "Ti3SiC2", "fit": 1}, "method": "One abrupt interface between two stoichiometric slabs in vacuum, at 0 K, with the film strained to the substrate. Indices are on the axes of each space group's standard setting. Each crystal was relaxed beforehand in r²SCAN+rVV10 in VASP. The learned potential PET-MAD ranked its faces and endings, and with D3 chose the arrangement, and but for magnetic metals and some other magnets set the film's thinning and inner displacements and each slab's far face, which DFT holds as they are. r²SCAN+rVV10 in our DFT code (PAW, 480 eV, dipole correction) relaxed up to 6 Å on each side of the interface, and the same atoms of each slab alone, for up to three pairs of endings. The values are those of the pair with the highest work of separation less the cost of its two cuts, which is the potential's less what the bare slabs gain in DFT. Band edges are those of the unstrained bulk crystals in HSE06, plus any spin–orbit shift from r²SCAN in VASP, lined up by the atoms' potentials in each slab's middle, and followed to the interface along any field there.", "check_against_measurements": {"summary": "The barriers were compared with published measurements on 249 pairs, whatever face was measured and with a pair's two barriers related by its measured gap, and were 0.45 eV off for electrons and 0.53 for holes (root mean square), with the largest misses on wide gaps. Their differences between two substrates under one metal beat predicting none, though for electrons only narrowly without the gaps of over 5 eV, but those between two metals on one substrate didn't: they were 0.44 eV off against 0.38, though 70% of those measured at 0.2 eV or more had the right sign. The works were compared with those of 62 pairs, mostly from liquid drops on ceramics or glass and then raised by 28% (the median by which the solid metals' calculated surface energies exceed their liquids' measured surface tensions), and were 0.76 J/m² too high on average, most of all on nitrides, SiC and diamond, and their differences were worse than predicting none (1.04 against 0.54 J/m²). The dipole is unchecked. Where two metals' barriers were calculated to differ by 0.65 eV or more, the measured difference was typically a third of that, so a ranking of metals is the calculation's, and may not hold in real contacts. The 25 electron barriers that were calculated at 0.6 eV or less, with 1.5 eV or more for holes, were 0.5 eV too low on average. About a fifth of the library was added after this comparison: most of its magnets, ordered alloys and semimetals, every crystal of over 24 atoms, and those with Pr, Nd or a noble gas. Eleven electron barriers with those metals, seven of them Cr's, were then 0.77 eV off, or 0.43 without Cr on BN, which was 2.2 eV too low. Three more were stopped unfinished.", "properties": {"electron barrier": {"bar": "missed, with an error in a change of substrate of 0.63 eV, against a bar of 0.40 and 1.31 for predicting no change", "least_change_taken_as_resolved": "0.65 eV"}, "hole barrier": {"bar": "missed, with an error in a change of substrate of 0.80 eV, against a bar of 0.40 and 1.71 for predicting no change", "least_change_taken_as_resolved": "0.8 eV"}}, "failed": {"a barrier's change between two metals on one substrate": "an error of 0.44 eV, against a bar of 0.40 and 0.38 for predicting no change", "work of separation": "an error in a change of 1.04 J/m², against a bar of 0.45 and 0.54 for predicting no change"}}, "known_limit": "Against measurements of liquid metals on crystals with a gap, this method's works of separation did worse than predicting no change. They are those of ideal, clean faces, and can be many times the measured ones, above all on diamond, SiC and nitrides.", "warnings": ["Under this face, Ga₂AsP's ordered cell has planes with unlike shares of As and P, where a random alloy's are alike. So its bare levels and the values belong to this ordering and ending, and needn't be the alloy's.", "Ga₂AsP is a small ordered cell, which stands for a crystal whose mixed atoms are usually disordered. Its gap and band edges may differ from a random one's by a few tenths of an eV.", "Nothing tests how far the two crystals would react in time, or whether this interface could be grown. Other faces, endings or oxygen contents can give very different values."], "substrate": {"formula": "Ga2AsP", "space_group": "P-4m2", "lattice_lengths_A": [3.912, 3.912, 5.561], "face": "(100)", "cells_in_the_ending": 1, "outer_planes_before_relaxing": "GaP, GaAs at 2.0 Å", "on_the_relaxed_bare_face": "each element's outermost atom lies at a depth of 0.0 Å for P, 0.5 Å for Ga and 2.1 Å for As", "hse06_gap_eV": 1.76, "r2scan_rvv10_gap_without_spin_orbit_coupling_eV": 1.45, "spin_orbit_coupling_included": true, "bare_ionisation_energy_eV": 5.4, "bare_electron_affinity_eV": 3.64}, "film": {"formula": "Ti3SiC2", "space_group": "P6_3/mmc", "lattice_lengths_A": [3.066, 3.066, 17.651], "face": "(0001)", "cells_in_the_ending": 1, "outer_planes_before_relaxing": "Ti, C at 1.1 Å, Ti at 2.4 Å", "on_the_relaxed_bare_face": "each element's outermost atom lies at a depth of 0.0 Å for Ti, 1.0 Å for C and 6.7 Å for Si", "note": "The lattice lengths are the unstrained crystal's, and the bare levels the strained film's.", "bare_work_function_eV": 4.82}, "fit": "8 cells of Ti₃SiC₂(0001) on 3 of Ga₂AsP(100), with [1-100] along [001], in 65.3 Å² and 168 atoms; the film is strained by +4.7% and −4.3% in the plane and −0.1% along its normal", "values": {"electron_barrier_eV": 0.79, "hole_barrier_eV": 0.97, "work_of_separation_J_per_m2": 3.23, "shortest_distance_across_A": 2.39, "interface_dipole_eV": 0.39}, "standard_errors": {"work_of_separation_J_per_m2": 0.02, "electron_barrier_eV": 0.03, "hole_barrier_eV": 0.03, "interface_dipole_eV": 0.02, "shortest_distance_across_A": 0.05}, "definitions": {"electron_barrier_eV": "The substrate's conduction edge less the Fermi level.", "hole_barrier_eV": "The Fermi level less the substrate's valence edge.", "work_of_separation_J_per_m2": "The energy to part the interface into two relaxed slabs, with the film still strained.", "shortest_distance_across_A": "The shortest distance between an atom of the substrate and one of the film.", "interface_dipole_eV": "How far joining raises the film's levels against the substrate's, from where a common vacuum level puts them.", "standard_errors": "Rough allowances for tied endings, a field in a slab, charge in r²SCAN's bands or a semimetal's gap on the k-mesh. They aren't statistical, and leave out the method's own error."}, "search": ["the learned potential PET-MAD, with D3's dispersion, relaxed 64 placings of 4 pairs of endings, and has a work of separation of 3.33 J/m² for this one", "Ga₂AsP ends, before relaxing and in one cell of its face, in GaP, GaAs at 2.0 Å", "Ti₃SiC₂ ends, before relaxing and in one cell of its face, in Ti, C at 1.1 Å, Ti at 2.4 Å", "Ga₂AsP's indices are on its ordered cell's axes, and its (100) is the (110) face of its parent zincblende"], "other_endings": ["in the same DFT with Ga₂AsP ending in GaAs, GaP at 2.0 Å, which ranks 0.03 J/m² behind: electron barrier 0.85 eV, hole barrier 0.91 eV, dipole +0.35 eV and work of separation 3.19 J/m², with a bare ionisation energy of 5.38 eV for Ga₂AsP and Ti–As nearest across (its joined cell's furthest atom, of As, moved 1.00 Å; less sure, for the start of a reaction or of mixing)", "in the same DFT with Ti₃SiC₂ ending in Si, Ti at 2.0 Å, which ranks 1.30 J/m² behind: electron barrier 1.15 eV, hole barrier 0.61 eV, dipole +0.24 eV and work of separation 1.68 J/m², with a bare work function of 5.03 eV for Ti₃SiC₂ and Si–P nearest across (its joined cell's furthest atom, of Si, moved 0.49 Å; less sure, for a rearranged bare slab)", "another pair of endings ties with the first, in this ranking or in the potential's alone, so its values could have come first"], "bonding": "shortest distance across 2.39 Å (Ti–P, the film's atom first); contacts within 1.17 times their covalent radii and 0.7 Å of both atoms' shortest: Ti–P 12.3 per nm² at 2.39–2.80 Å, Ti–Ga 12.3 per nm² at 2.49–3.15 Å", "structure": {"cell_A": [[0.0, 5.561, 0.0], [-11.737, 0.0, 0.0], [0.0, 0.0, 53.76]], "symbols": "Ga As Ga P Ga As Ga P Ga As Ga P Ga As Ga P Ga As Ga P Ga As Ga P Ga As Ga P Ga As Ga P Ga As Ga P Ga As Ga P Ga As Ga P Ga As Ga P Ga As Ga P Ga As Ga P Ga As Ga P Ga As Ga P Ga As Ga P Ga As Ga P Si Ti C Ti C Ti Si Ti C Ti C Ti Si Ti C Ti C Ti Si Ti C Ti C Ti Si Ti C Ti C Ti Si Ti C Ti C Ti Si Ti C Ti C Ti Si Ti C Ti C Ti Si Ti C Ti C Ti Si Ti C Ti C Ti Si Ti C Ti C Ti Si Ti C Ti C Ti Si Ti C Ti C Ti Si Ti C Ti C Ti Si Ti C Ti C Ti Si Ti C Ti C Ti", "substrate_atoms": 72, "positions_from_the_learned_potential_A": [[-5.87, 4.55, 7.79], [-7.82, 0.17, 7.06], [-7.82, 1.43, 9.18], [-5.86, 2.78, 9.33], [-5.86, 4.15, 11.28], [-7.82, 0.04, 11.22], [-7.82, 1.44, 13.21], [-5.87, 2.78, 13.21], [-5.87, 4.12, 15.16], [-7.82, 0.0, 15.16], [-7.82, 1.44, 17.12], [-5.87, 2.78, 17.12], [-5.87, 4.12, 19.07], [-7.82, 0.0, 19.07], [-7.82, 1.44, 21.03], [-5.87, 2.78, 21.03], [-5.87, 4.12, 22.99], [-7.82, 0.0, 22.99], [-7.83, 1.4, 24.97], [-5.89, 2.79, 25.0], [-5.79, 4.15, 26.95], [-7.86, 5.49, 26.96], [-8.32, 1.08, 29.02], [-5.35, 3.41, 29.15], [-1.96, 4.55, 7.79], [-3.91, 0.17, 7.06], [-3.91, 1.43, 9.18], [-1.95, 2.78, 9.33], [-1.95, 4.15, 11.28], [-3.91, 0.04, 11.22], [-3.91, 1.44, 13.21], [-1.96, 2.78, 13.21], [-1.96, 4.12, 15.16], [-3.91, 0.0, 15.16], [-3.91, 1.44, 17.12], [-1.96, 2.78, 17.12], [-1.96, 4.12, 19.07], [-3.91, 0.0, 19.07], [-3.91, 1.44, 21.03], [-1.96, 2.78, 21.03], [-1.96, 4.12, 22.99], [-3.91, 0.0, 22.99], [-3.92, 1.5, 24.87], [-1.97, 2.79, 24.94], [-1.97, 4.1, 26.91], [-3.88, 0.05, 26.77], [-3.85, 1.11, 28.88], [-1.89, 2.9, 28.97], [-9.78, 4.55, 7.79], [-11.74, 0.17, 7.06], [-11.73, 1.43, 9.18], [-9.78, 2.78, 9.33], [-9.78, 4.15, 11.28], [-11.73, 0.04, 11.22], [0.0, 1.44, 13.21], [-9.78, 2.78, 13.21], [-9.78, 4.12, 15.16], [0.0, 0.0, 15.16], [0.0, 1.44, 17.12], [-9.78, 2.78, 17.12], [-9.78, 4.12, 19.07], [0.0, 0.0, 19.07], [0.0, 1.44, 21.03], [-9.78, 2.78, 21.03], [-9.78, 4.12, 22.99], [0.0, 0.0, 22.99], [-0.02, 1.48, 24.87], [-9.77, 2.75, 24.94], [-9.83, 4.07, 26.9], [-0.02, 5.52, 26.73], [-0.1, 1.02, 28.82], [-10.16, 2.95, 28.98], [-4.71, 3.26, 46.7], [-4.71, 5.06, 44.57], [-6.18, 4.12, 43.46], [-4.71, 3.2, 42.17], [-4.71, 5.05, 40.89], [-6.18, 4.11, 39.78], [-4.71, 3.13, 37.76], [-6.18, 4.11, 35.74], [-4.7, 5.05, 34.65], [-4.7, 3.2, 33.38], [-6.17, 4.11, 32.13], [-4.74, 5.05, 31.0], [-7.64, 3.26, 46.7], [-7.64, 5.06, 44.57], [-9.11, 4.12, 43.46], [-7.64, 3.2, 42.17], [-7.64, 5.05, 40.89], [-9.11, 4.11, 39.78], [-7.64, 3.13, 37.76], [-9.11, 4.11, 35.74], [-7.65, 5.05, 34.66], [-7.64, 3.19, 33.39], [-9.09, 4.14, 32.07], [-7.61, 5.08, 31.05], [-6.17, 0.48, 46.7], [-6.18, 2.28, 44.57], [-7.64, 1.34, 43.46], [-6.18, 0.42, 42.17], [-6.18, 2.27, 40.89], [-7.64, 1.33, 39.78], [-6.17, 0.35, 37.76], [-7.64, 1.33, 35.74], [-6.17, 2.27, 34.66], [-6.16, 0.41, 33.38], [-7.64, 1.31, 32.17], [-6.21, 2.25, 31.03], [-10.57, 3.26, 46.7], [-10.58, 5.06, 44.57], [-0.31, 4.12, 43.46], [-10.58, 3.2, 42.17], [-10.58, 5.05, 40.89], [-0.31, 4.11, 39.78], [-10.58, 3.13, 37.76], [-0.31, 4.11, 35.74], [-10.59, 5.05, 34.64], [-10.59, 3.21, 33.36], [-0.3, 4.16, 32.0], [-10.53, 5.04, 30.93], [-9.11, 0.48, 46.7], [-9.11, 2.28, 44.57], [-10.58, 1.34, 43.46], [-9.11, 0.42, 42.17], [-9.11, 2.27, 40.89], [-10.58, 1.33, 39.78], [-9.11, 0.35, 37.76], [-10.58, 1.33, 35.74], [-9.12, 2.27, 34.66], [-9.13, 0.4, 33.37], [-10.58, 1.33, 32.05], [-9.09, 2.27, 31.09], [-1.77, 3.26, 46.7], [-1.77, 5.06, 44.57], [-3.24, 4.12, 43.46], [-1.77, 3.2, 42.17], [-1.78, 5.05, 40.89], [-3.24, 4.11, 39.78], [-1.77, 3.13, 37.76], [-3.24, 4.11, 35.74], [-1.77, 5.05, 34.63], [-1.77, 3.21, 33.34], [-3.24, 4.16, 32.04], [-1.77, 5.06, 30.91], [-0.3, 0.48, 46.7], [-0.31, 2.28, 44.57], [-1.78, 1.34, 43.46], [-0.31, 0.42, 42.17], [-0.31, 2.27, 40.89], [-1.78, 1.33, 39.78], [-0.31, 0.35, 37.76], [-1.77, 1.33, 35.74], [-0.31, 2.27, 34.64], [-0.32, 0.43, 33.32], [-1.78, 1.36, 32.0], [-0.29, 2.33, 30.95], [-3.24, 0.48, 46.7], [-3.24, 2.28, 44.57], [-4.71, 1.34, 43.46], [-3.24, 0.42, 42.17], [-3.24, 2.27, 40.89], [-4.71, 1.33, 39.78], [-3.24, 0.35, 37.76], [-4.71, 1.33, 35.74], [-3.23, 2.27, 34.64], [-3.23, 0.44, 33.33], [-4.72, 1.36, 32.08], [-3.29, 2.35, 30.99]], "relaxed_positions_A": [[-5.87, 4.55, 7.79], [-7.82, 0.17, 7.06], [-7.82, 1.43, 9.18], [-5.86, 2.78, 9.33], [-5.86, 4.15, 11.28], [-7.82, 0.04, 11.22], [-7.82, 1.44, 13.21], [-5.87, 2.78, 13.21], [-5.87, 4.12, 15.16], [-7.82, 0.0, 15.16], [-7.82, 1.44, 17.12], [-5.87, 2.78, 17.12], [-5.87, 4.12, 19.07], [-7.82, 0.0, 19.07], [-7.82, 1.44, 21.03], [-5.87, 2.78, 21.03], [-5.87, 4.12, 22.99], [-7.82, 0.0, 22.99], [-7.83, 1.42, 24.96], [-5.88, 2.8, 24.99], [-5.81, 4.17, 26.96], [-7.85, 5.55, 26.94], [-8.08, 1.21, 29.02], [-5.51, 3.54, 29.21], [-1.96, 4.55, 7.79], [-3.91, 0.17, 7.06], [-3.91, 1.43, 9.18], [-1.95, 2.78, 9.33], [-1.95, 4.15, 11.28], [-3.91, 0.04, 11.22], [-3.91, 1.44, 13.21], [-1.96, 2.78, 13.21], [-1.96, 4.12, 15.16], [-3.91, 0.0, 15.16], [-3.91, 1.44, 17.12], [-1.96, 2.78, 17.12], [-1.96, 4.12, 19.07], [-3.91, 0.0, 19.07], [-3.91, 1.44, 21.03], [-1.96, 2.78, 21.03], [-1.96, 4.12, 22.99], [-3.91, 0.0, 22.99], [-3.9, 1.49, 24.89], [-1.95, 2.79, 24.93], [-1.96, 4.07, 26.94], [-3.86, 0.03, 26.78], [-3.85, 1.0, 28.95], [-1.91, 2.98, 29.07], [-9.78, 4.55, 7.79], [-11.74, 0.17, 7.06], [-11.73, 1.43, 9.18], [-9.78, 2.78, 9.33], [-9.78, 4.15, 11.28], [-11.73, 0.04, 11.22], [0.0, 1.44, 13.21], [-9.78, 2.78, 13.21], [-9.78, 4.12, 15.16], [0.0, 0.0, 15.16], [0.0, 1.44, 17.12], [-9.78, 2.78, 17.12], [-9.78, 4.12, 19.07], [0.0, 0.0, 19.07], [0.0, 1.44, 21.03], [-9.78, 2.78, 21.03], [-9.78, 4.12, 22.99], [0.0, 0.0, 22.99], [-0.0, 1.47, 24.89], [-9.78, 2.77, 24.96], [-9.82, 4.08, 26.95], [-0.02, 5.52, 26.77], [-0.08, 1.03, 28.86], [-10.13, 3.05, 29.09], [-4.68, 3.2, 46.76], [-4.69, 5.01, 44.62], [-6.15, 4.07, 43.51], [-4.69, 3.15, 42.23], [-4.69, 5.0, 40.94], [-6.15, 4.06, 39.84], [-4.68, 3.08, 37.82], [-6.15, 4.06, 35.8], [-4.68, 5.0, 34.7], [-4.68, 3.14, 33.43], [-6.15, 4.04, 32.18], [-4.71, 5.0, 31.07], [-7.62, 3.2, 46.76], [-7.62, 5.01, 44.62], [-9.09, 4.07, 43.51], [-7.62, 3.15, 42.23], [-7.62, 5.0, 40.94], [-9.09, 4.06, 39.84], [-7.62, 3.08, 37.82], [-9.09, 4.06, 35.8], [-7.62, 4.99, 34.71], [-7.62, 3.13, 33.44], [-9.07, 4.06, 32.12], [-7.59, 4.99, 31.08], [-6.15, 0.42, 46.76], [-6.15, 2.23, 44.62], [-7.62, 1.29, 43.51], [-6.15, 0.37, 42.23], [-6.15, 2.22, 40.94], [-7.62, 1.28, 39.84], [-6.15, 0.3, 37.82], [-7.62, 1.28, 35.8], [-6.15, 2.21, 34.7], [-6.15, 0.35, 33.44], [-7.62, 1.22, 32.19], [-6.18, 2.19, 31.07], [-10.55, 3.2, 46.76], [-10.55, 5.01, 44.62], [-0.28, 4.07, 43.51], [-10.55, 3.15, 42.23], [-10.55, 5.0, 40.94], [-0.28, 4.06, 39.84], [-10.55, 3.08, 37.82], [-0.28, 4.06, 35.8], [-10.56, 5.0, 34.69], [-10.56, 3.14, 33.42], [-0.28, 4.09, 32.08], [-10.52, 4.96, 31.0], [-9.08, 0.42, 46.76], [-9.09, 2.23, 44.62], [-10.55, 1.29, 43.51], [-9.09, 0.37, 42.23], [-9.09, 2.22, 40.94], [-10.55, 1.28, 39.84], [-9.08, 0.3, 37.82], [-10.55, 1.28, 35.8], [-9.09, 2.22, 34.7], [-9.1, 0.34, 33.43], [-10.56, 1.27, 32.1], [-9.07, 2.18, 31.12], [-1.75, 3.2, 46.76], [-1.75, 5.01, 44.62], [-3.22, 4.07, 43.51], [-1.75, 3.15, 42.23], [-1.75, 5.0, 40.94], [-3.22, 4.06, 39.84], [-1.75, 3.08, 37.82], [-3.22, 4.06, 35.8], [-1.75, 5.0, 34.69], [-1.75, 3.14, 33.4], [-3.22, 4.08, 32.11], [-1.75, 4.97, 30.99], [-0.28, 0.42, 46.76], [-0.28, 2.23, 44.62], [-1.75, 1.29, 43.51], [-0.28, 0.37, 42.23], [-0.28, 2.22, 40.94], [-1.75, 1.28, 39.84], [-0.28, 0.3, 37.82], [-1.75, 1.28, 35.8], [-0.29, 2.22, 34.69], [-0.29, 0.37, 33.39], [-1.75, 1.28, 32.07], [-0.28, 2.27, 31.01], [-3.22, 0.42, 46.76], [-3.22, 2.23, 44.62], [-4.69, 1.29, 43.51], [-3.22, 0.37, 42.23], [-3.22, 2.22, 40.94], [-4.69, 1.28, 39.84], [-3.22, 0.3, 37.82], [-4.69, 1.28, 35.8], [-3.21, 2.22, 34.69], [-3.21, 0.37, 33.41], [-4.69, 1.29, 32.15], [-3.25, 2.26, 31.05]], "largest_force_eV_per_A": 0.062}, "run_times": ["structure search with the learned potential PET-MAD and D3 (168 atoms): 550 s on 16 vCPUs (AMD EPYC).", "r²SCAN+rVV10 potentials and edges of a bulk crystal in our DFT code (4 atoms): 7 s on 16 vCPUs (Intel Xeon).", "HSE06 band edges of a bulk crystal in our DFT code (4 atoms): 6 s on 16 vCPUs (AMD EPYC).", "r²SCAN+rVV10 relaxation of a slab in our DFT code, 7 runs (72 to 168 atoms): 81 to 3,539 s each on 16 vCPUs (AMD EPYC, Intel Xeon).", "r²SCAN+rVV10 single point of a slab in our DFT code, 3 runs (168 atoms): 327 to 563 s each on 60 vCPUs (AMD EPYC, Intel Xeon).", "r²SCAN+rVV10 single point of a slab in our DFT code, 4 runs (72 to 96 atoms): 95 to 356 s each on 16 vCPUs (AMD EPYC, Intel Xeon)."]}